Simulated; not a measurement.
{"series": "Single impacts of Ar at 25 eV on bare Ge(100), with buckled dimers (p(2×2)), along the normal", "what_changes": "the aim", "about": "These values are gathered from the members' own records, and the series may have further members that aren't given here. A pair of members is compared in the methods that have both. The methods disagree on it if two put it in opposite orders, each by more than any stated margin, and it's otherwise too close to tell if one is within that margin. Signs are counted likewise. A percentage is null where the mean size is within the margin. Agreement between methods doesn't show that they're right.", "quantities": [{"quantity": "the share of its energy that the projectile takes away, in %", "methods_and_checks": ["Each value is from one trajectory of a neutral atom into a slab at rest, by Born–Oppenheimer dynamics in VASP in the functional that is named. It hasn't been checked against measurements. The periodic cells are small, which can change what leaves and the damage. Such cells were tested against much larger ones with Ar, on a learned potential. Where either cell lost an atom off its top, both lost as many in about 70%. The counts of broken bonds differed by 28% of their mean. Bonds are judged by distance."], "members": [{"member": "a point 0.1 Å from the highest Ge atom", "note": "In r²SCAN: The Ar is reflected, and keeps 1.89 eV (7.6% of its energy). Nothing else leaves within 509 fs. The impact reaches the slab's back, so the slab wasn't relaxed. Its own record lists a doubt.", "r²SCAN": 7.6}, {"member": "a point 0.1 Å from the middle of the widest gap between the top atoms", "note": "In r²SCAN: The Ar is reflected, and keeps 3.22 eV (12.9% of its energy). Nothing else leaves within 367 fs. Its own record lists a doubt.", "r²SCAN": 12.9}, {"member": "point 1 of an evenly scattered sequence", "note": "In r²SCAN: The Ar is reflected, and keeps 2.50 eV (10.0% of its energy). Nothing else leaves within 544 fs. Once relaxed, atoms of the slab that have moved by over 1 Å: 5 Ge (the deepest began 1.6 Å beneath the host's top). The furthest move is 3.51 Å. Bonds between its remaining atoms that are broken: 6 Ge–Ge. New ones: 10 Ge–Ge (2.35 to 2.89 Å). Its own record lists a doubt.", "r²SCAN": 10.0}, {"member": "point 2 of an evenly scattered sequence", "note": "In r²SCAN: The Ar is reflected, and keeps 6.47 eV (25.9% of its energy). Nothing else leaves within 552 fs. Once relaxed, atoms of the slab that have moved by over 1 Å: 1 Ge (it began 2.9 Å beneath the host's top). The furthest move is 1.66 Å. Bonds between its remaining atoms that are broken: 2 Ge–Ge. New ones: 3 Ge–Ge (2.54 to 2.71 Å). Its own record lists a doubt.", "r²SCAN": 25.9}]}, {"quantity": "the projectile's greatest depth beneath the host's highest atom, in Å", "methods_and_checks": ["Each value is from one trajectory of a neutral atom into a slab at rest, by Born–Oppenheimer dynamics in VASP in the functional that is named. It hasn't been checked against measurements."], "members": [{"member": "a point 0.1 Å from the highest Ge atom", "note": "Its own record lists a doubt.", "r²SCAN": -1.26}, {"member": "a point 0.1 Å from the middle of the widest gap between the top atoms", "note": "Its own record lists a doubt.", "r²SCAN": 1.61}, {"member": "point 1 of an evenly scattered sequence", "note": "Its own record lists a doubt.", "r²SCAN": 1.75}, {"member": "point 2 of an evenly scattered sequence", "note": "Its own record lists a doubt.", "r²SCAN": 2.18}]}, {"quantity": "the greatest kinetic energy of any of the slab's atoms, in eV", "methods_and_checks": ["Each value is from one trajectory of a neutral atom into a slab at rest, by Born–Oppenheimer dynamics in VASP in the functional that is named. It hasn't been checked against measurements."], "members": [{"member": "a point 0.1 Å from the highest Ge atom", "note": "Its own record lists a doubt.", "r²SCAN": 20.29}, {"member": "a point 0.1 Å from the middle of the widest gap between the top atoms", "note": "Its own record lists a doubt.", "r²SCAN": 12.53}, {"member": "point 1 of an evenly scattered sequence", "note": "Its own record lists a doubt.", "r²SCAN": 6.21}, {"member": "point 2 of an evenly scattered sequence", "note": "Its own record lists a doubt.", "r²SCAN": 6.11}]}, {"quantity": "the potential energy at the step with the greatest force on the projectile, in eV", "methods_and_checks": ["Single points in VASP on structures from one r²SCAN trajectory for each member, counted from the slab at rest and the projectile far away. All the methods share those structures, and what an impact leaves is partly chance, so their agreement doesn't make a jump between members a trend. No such energy has been checked against a measurement."], "members": [{"member": "a point 0.1 Å from the highest Ge atom", "note": "Its own record lists a doubt.", "r²SCAN": 15.85, "r²SCAN+rVV10": 15.7, "PBEsol": 15.14, "RPBE": 16.3}, {"member": "a point 0.1 Å from the middle of the widest gap between the top atoms", "note": "Its own record lists a doubt.", "r²SCAN": 17.16, "r²SCAN+rVV10": 16.93, "PBEsol": 16.02, "RPBE": 17.68}, {"member": "point 1 of an evenly scattered sequence", "note": "Its own record lists a doubt.", "r²SCAN": 11.21, "r²SCAN+rVV10": 11.0, "PBEsol": 10.38, "RPBE": 11.7}, {"member": "point 2 of an evenly scattered sequence", "note": "Its own record lists a doubt.", "r²SCAN": 13.42, "r²SCAN+rVV10": 13.2, "PBEsol": 12.46, "RPBE": 13.97}], "agreement": {"margin": 0.2, "all methods": {"on_each_member's_sign": {"agree": 4, "disagree": 0}, "on_each_pair's_order": {"agree": 6, "disagree": 0}}, "r²SCAN+rVV10 against r²SCAN": {"on_each_member's_sign": {"agree": 4, "disagree": 0}, "on_each_pair's_order": {"agree": 6, "disagree": 0}, "mean_difference": -0.203, "mean_absolute_difference_as_percent_of_the_mean_size": 1.4, "mean_absolute_difference_in_changes_between_members_as_percent_of_their_mean_size": 1.2}, "PBEsol against r²SCAN": {"on_each_member's_sign": {"agree": 4, "disagree": 0}, "on_each_pair's_order": {"agree": 6, "disagree": 0}, "mean_difference": -0.91, "mean_absolute_difference_as_percent_of_the_mean_size": 6.3, "mean_absolute_difference_in_changes_between_members_as_percent_of_their_mean_size": 7.0}, "RPBE against r²SCAN": {"on_each_member's_sign": {"agree": 4, "disagree": 0}, "on_each_pair's_order": {"agree": 6, "disagree": 0}, "mean_difference": 0.502, "mean_absolute_difference_as_percent_of_the_mean_size": 3.5}}}, {"quantity": "the lasting energy of the relaxed slab and of all that left it, in eV"}]}